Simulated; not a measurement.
{"material": "amorphous Si₆₉Ta₂₅Mg₆ oxide", "family": "silicate, aluminate and oxynitride glasses", "design": {"Al": 0, "Mg": 6, "Sr": 0, "La": 0, "Y": 0, "Sc": 0, "Ta": 25, "Ti": 0, "nitrogen": 0}, "nominal_atomic_percent": {"Si": 22.51, "Ta": 8.16, "Mg": 1.96, "O": 67.37}, "method": "One small cell of this glass, which a learned potential quenched from the melt. r²SCAN in the DFT code relaxed the atoms without spin, in a cell whose volume the potential had set, and HSE06 was run on the result. A gap lies between a cell's highest filled and lowest empty levels at Γ, so tail and defect states count. The formation energy is from the elements' crystals and O₂ and N₂ molecules, with no correction. The quench is many orders of magnitude faster than any real melt's, and the glass has no hydrogen or pores, so a deposited film may be denser or lighter. This composition may crystallise or unmix when it is really melted.", "check_against_measurements": "None of these values has been checked against measurements.", "atoms_in_the_cell": {"Mg": 2, "O": 53, "Si": 18, "Ta": 6}, "shows_crystalline_order": false, "formation_energy_ev_per_atom": -2.925, "r2scan_gap_ev": 3.669, "hse06_gap_ev": 4.847, "relaxation": {"converged": true, "steps": 9, "energy_change_ev": -0.206, "largest_force_left_ev_per_angstrom": 0.05}, "structure_from_the_learned_potential": {"cubic_cell_side_angstrom": 10.638, "positions_angstrom": {"Mg": [[0.969, 5.326, 2.473], [4.83, 1.788, 9.124]], "O": [[6.973, 6.184, 8.752], [5.97, 3.132, 2.149], [10.56, 0.5, 1.48], [3.368, 4.43, 6.405], [7.351, 6.321, 3.543], [2.501, 0.036, 0.836], [5.389, 4.975, 4.786], [8.332, 8.047, 1.945], [1.821, 6.082, 0.907], [10.283, 4.376, 6.523], [3.902, 3.072, 3.912], [1.306, 7.917, 4.912], [7.583, 1.726, 5.838], [9.3, 7.917, 4.366], [4.259, 6.387, 7.903], [6.98, 6.474, 6.166], [8.678, 2.442, 1.605], [3.519, 9.285, 4.226], [4.367, 5.754, 0.78], [1.801, 1.128, 3.167], [4.494, 1.026, 2.168], [5.018, 8.303, 6.136], [3.471, 3.345, 1.259], [8.857, 0.124, 8.062], [10.12, 1.737, 6.3], [7.948, 4.28, 5.055], [2.934, 7.028, 2.974], [9.88, 5.975, 2.679], [1.576, 5.723, 7.779], [2.086, 1.703, 5.907], [1.091, 3.837, 3.804], [3.15, 1.631, 8.356], [7.947, 3.794, 7.937], [10.266, 7.101, 6.684], [3.675, 8.291, 0.822], [7.873, 9.639, 10.631], [7.26, 1.582, 10.099], [1.369, 9.217, 2.681], [6.552, 8.868, 8.302], [8.145, 0.017, 2.443], [5.39, 3.449, 10.198], [3.26, 4.425, 9.273], [3.208, 10.13, 6.724], [5.974, 9.34, 1.819], [9.642, 5.638, 8.713], [0.935, 0.251, 7.824], [5.198, 0.008, 10.085], [6.101, 0.958, 7.817], [5.409, 0.159, 5.364], [5.207, 2.699, 6.16], [10.177, 9.678, 5.988], [9.844, 1.603, 3.781], [7.985, 4.507, 10.471]], "Si": [[8.78, 7.008, 3.098], [0.003, 5.707, 7.419], [10.157, 0.252, 7.063], [3.176, 6.81, 1.301], [3.112, 5.209, 7.835], [4.418, 2.63, 2.415], [8.132, 5.102, 8.964], [2.295, 8.356, 3.704], [2.384, 0.809, 7.274], [4.4, 3.8, 5.303], [6.067, 1.345, 6.236], [7.578, 9.398, 1.578], [1.398, 0.059, 1.994], [6.9, 5.529, 4.847], [9.303, 1.129, 2.323], [4.063, 4.318, 0.053], [4.287, 9.639, 5.624], [10.423, 8.152, 5.474]], "Ta": [[7.152, 3.028, 0.627], [4.388, 10.098, 1.002], [8.734, 3.195, 6.349], [7.258, 10.502, 9.074], [5.908, 7.27, 7.503], [0.925, 2.174, 4.469]]}}, "structure_relaxed_by_dft": {"cubic_cell_side_angstrom": 10.638, "positions_angstrom": {"Mg": [[0.92, 5.274, 2.417], [4.885, 1.762, 9.156]], "O": [[6.997, 6.118, 8.681], [5.989, 3.23, 2.128], [10.551, 0.483, 1.534], [3.368, 4.391, 6.405], [7.334, 6.348, 3.515], [2.521, 0.059, 0.876], [5.36, 5.003, 4.795], [8.365, 8.064, 1.93], [1.847, 6.029, 0.908], [10.247, 4.392, 6.475], [3.952, 3.056, 3.912], [1.297, 7.922, 4.916], [7.572, 1.68, 5.861], [9.291, 7.922, 4.372], [4.279, 6.35, 7.868], [6.965, 6.528, 6.11], [8.63, 2.363, 1.535], [3.513, 9.261, 4.232], [4.391, 5.78, 0.762], [1.78, 1.094, 3.219], [4.581, 1.075, 2.1], [5.0, 8.393, 6.25], [3.468, 3.384, 1.282], [8.872, 0.105, 8.096], [10.102, 1.724, 6.289], [7.884, 4.282, 5.026], [2.922, 7.004, 2.983], [9.853, 5.951, 2.691], [1.585, 5.711, 7.742], [2.072, 1.795, 5.954], [1.157, 3.833, 3.807], [3.203, 1.649, 8.38], [8.0, 3.754, 7.896], [10.254, 7.093, 6.685], [3.665, 8.28, 0.85], [7.849, 9.75, 0.057], [7.126, 1.608, 10.032], [1.384, 9.194, 2.675], [6.646, 8.8, 8.348], [8.164, 0.001, 2.545], [5.366, 3.465, 10.207], [3.241, 4.45, 9.278], [3.16, 10.197, 6.695], [5.976, 9.353, 1.864], [9.684, 5.594, 8.702], [0.934, 0.33, 7.865], [5.17, 10.548, 10.075], [6.074, 0.852, 7.794], [5.358, 0.189, 5.311], [5.234, 2.703, 6.183], [10.207, 9.677, 6.026], [9.835, 1.726, 3.759], [8.016, 4.487, 10.445]], "Si": [[8.787, 7.017, 3.097], [0.013, 5.697, 7.385], [10.168, 0.258, 7.088], [3.176, 6.788, 1.315], [3.113, 5.185, 7.825], [4.456, 2.66, 2.396], [8.174, 5.068, 8.936], [2.292, 8.324, 3.705], [2.386, 0.874, 7.299], [4.418, 3.784, 5.308], [6.053, 1.314, 6.233], [7.575, 9.419, 1.647], [1.398, 0.04, 2.01], [6.873, 5.55, 4.808], [9.295, 1.132, 2.35], [4.046, 4.347, 0.061], [4.244, 9.675, 5.627], [10.422, 8.154, 5.48]], "Ta": [[7.128, 3.029, 0.587], [4.388, 10.071, 1.023], [8.722, 3.185, 6.279], [7.249, 10.447, 9.067], [5.911, 7.243, 7.485], [0.939, 2.19, 4.478]]}}, "run_times": ["a learned potential's quench at 7 K/ps in LAMMPS, 4 melts to a run, 4 runs (398 to 403 atoms): 3,294 to 3,853 s each on 4 vCPUs (AMD EPYC).", "a learned potential's quench of 6 small cells in LAMMPS (79 atoms): 287 s on 4 vCPUs (AMD EPYC).", "r²SCAN relaxation, 6 runs (77 to 81 atoms): 44 to 101 s each on 16 vCPUs (Intel Xeon).", "r²SCAN single point, 6 runs (77 to 81 atoms): 9 to 16 s each on 16 vCPUs (Intel Xeon).", "HSE06 single point, 6 runs (77 to 81 atoms): 20 to 63 s each on 16 vCPUs (AMD EPYC, Intel Xeon)."]}